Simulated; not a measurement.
{"material": "amorphous Si₆₃Y₃₇ oxynitride with 11% N", "family": "silicate, aluminate and oxynitride glasses", "design": {"Al": 0, "Mg": 0, "Sr": 0, "La": 0, "Y": 37, "Sc": 0, "Ta": 0, "Ti": 0, "nitrogen": 11}, "nominal_atomic_percent": {"Si": 23.16, "Y": 13.6, "O": 56.28, "N": 6.96}, "method": "One small cell of this glass, which a learned potential quenched from the melt. r²SCAN in the DFT code relaxed the atoms without spin, in a cell whose volume the potential had set, and HSE06 was run on the result. A gap lies between a cell's highest filled and lowest empty levels at Γ, so tail and defect states count. The formation energy is from the elements' crystals and O₂ and N₂ molecules, with no correction. The quench is many orders of magnitude faster than any real melt's, and the glass has no hydrogen or pores, so a deposited film may be denser or lighter. This composition may crystallise, unmix or lose nitrogen when it is really melted.", "check_against_measurements": "None of these values has been checked against measurements.", "atoms_in_the_cell": {"N": 6, "O": 44, "Si": 19, "Y": 10}, "shows_crystalline_order": false, "formation_energy_ev_per_atom": -2.964, "r2scan_gap_ev": 4.161, "hse06_gap_ev": 5.119, "relaxation": {"converged": true, "steps": 10, "energy_change_ev": -0.145, "largest_force_left_ev_per_angstrom": 0.05}, "structure_from_the_learned_potential": {"cubic_cell_side_angstrom": 10.213, "positions_angstrom": {"N": [[9.053, 0.521, 9.996], [5.234, 4.805, 0.297], [2.834, 4.221, 9.076], [0.385, 6.792, 2.859], [0.32, 7.47, 5.569], [1.166, 3.275, 6.87]], "O": [[4.142, 3.928, 4.151], [8.095, 5.416, 1.095], [8.446, 5.582, 6.423], [3.163, 6.499, 0.155], [9.862, 10.207, 6.159], [5.531, 7.488, 0.838], [8.325, 7.755, 8.155], [2.103, 4.414, 2.517], [4.88, 2.492, 8.922], [3.718, 9.372, 0.16], [3.48, 0.97, 3.526], [8.418, 8.548, 1.463], [8.807, 3.142, 5.554], [0.119, 2.711, 1.295], [6.54, 1.028, 7.589], [5.872, 8.315, 6.842], [7.022, 3.003, 0.844], [6.344, 4.433, 5.692], [2.643, 8.62, 3.049], [7.288, 9.888, 5.294], [4.593, 9.106, 4.89], [3.828, 2.597, 1.08], [2.532, 6.094, 4.536], [1.529, 0.696, 0.786], [8.124, 4.987, 3.756], [6.662, 7.489, 4.378], [3.865, 0.45, 7.524], [7.344, 4.794, 8.908], [4.693, 2.5, 6.272], [2.006, 6.761, 7.962], [5.037, 9.599, 2.397], [1.207, 8.461, 0.942], [0.621, 2.163, 4.392], [4.449, 6.411, 8.021], [0.354, 4.825, 4.79], [0.854, 2.171, 9.063], [7.82, 0.739, 2.325], [6.335, 2.356, 4.102], [0.307, 9.44, 3.624], [1.736, 9.532, 8.681], [2.069, 9.517, 5.755], [6.426, 9.97, 0.336], [0.274, 4.82, 9.177], [4.25, 6.034, 2.56]], "Si": [[0.556, 9.098, 5.288], [2.065, 9.512, 0.032], [4.535, 6.177, 0.977], [0.131, 1.498, 0.186], [7.958, 4.583, 5.276], [7.01, 4.484, 0.227], [0.296, 3.359, 5.457], [3.107, 5.924, 8.803], [3.816, 9.624, 3.543], [3.25, 5.117, 3.447], [5.366, 3.267, 5.036], [6.185, 8.713, 5.278], [4.179, 3.496, 9.965], [5.16, 9.07, 0.856], [0.88, 6.328, 4.457], [5.052, 1.575, 7.591], [8.063, 10.026, 0.976], [1.263, 3.699, 8.5], [1.077, 8.328, 2.565]], "Y": [[0.104, 4.938, 1.258], [3.549, 8.467, 7.105], [2.04, 2.216, 2.55], [1.696, 0.987, 7.161], [8.082, 9.855, 7.759], [7.993, 6.921, 2.787], [6.652, 6.29, 7.58], [10.002, 6.561, 7.646], [5.809, 1.791, 2.044], [8.538, 1.144, 4.34]]}}, "structure_relaxed_by_dft": {"cubic_cell_side_angstrom": 10.213, "positions_angstrom": {"N": [[9.097, 0.481, 10.007], [5.226, 4.83, 0.24], [2.828, 4.245, 9.072], [0.372, 6.782, 2.88], [0.346, 7.429, 5.615], [1.051, 3.346, 6.964]], "O": [[4.146, 3.914, 4.067], [7.999, 5.503, 1.047], [8.45, 5.559, 6.324], [3.193, 6.566, 0.115], [9.826, 10.16, 6.191], [5.57, 7.493, 0.835], [8.3, 7.718, 8.08], [2.102, 4.421, 2.488], [4.901, 2.545, 8.884], [3.754, 9.389, 0.231], [3.497, 0.927, 3.535], [8.368, 8.574, 1.537], [8.816, 3.114, 5.474], [0.113, 2.646, 1.385], [6.536, 1.062, 7.523], [5.877, 8.431, 6.923], [7.085, 3.049, 0.735], [6.365, 4.425, 5.571], [2.652, 8.594, 3.066], [7.284, 9.838, 5.228], [4.569, 9.054, 4.921], [3.873, 2.602, 1.055], [2.549, 6.086, 4.512], [1.57, 0.701, 0.832], [8.18, 4.93, 3.643], [6.624, 7.375, 4.548], [3.851, 0.521, 7.52], [7.343, 4.861, 8.817], [4.678, 2.552, 6.237], [1.933, 6.754, 8.001], [5.103, 9.534, 2.463], [1.209, 8.481, 0.969], [0.746, 2.141, 4.506], [4.41, 6.444, 7.966], [0.384, 4.799, 4.757], [0.914, 2.162, 9.137], [7.881, 0.805, 2.303], [6.315, 2.321, 4.051], [0.306, 9.408, 3.672], [1.81, 9.546, 8.718], [2.041, 9.529, 5.805], [6.438, 10.003, 0.363], [0.234, 4.784, 9.347], [4.261, 6.044, 2.519]], "Si": [[0.545, 9.06, 5.334], [2.103, 9.523, 0.079], [4.543, 6.199, 0.932], [0.157, 1.473, 0.233], [7.981, 4.551, 5.172], [6.991, 4.539, 0.13], [0.306, 3.366, 5.484], [3.086, 5.95, 8.784], [3.838, 9.588, 3.556], [3.25, 5.131, 3.402], [5.364, 3.26, 4.971], [6.156, 8.69, 5.327], [4.167, 3.52, 9.937], [5.2, 9.07, 0.907], [0.887, 6.318, 4.472], [5.058, 1.628, 7.552], [8.09, 10.04, 0.992], [1.229, 3.717, 8.601], [1.075, 8.309, 2.591]], "Y": [[10.148, 4.866, 1.404], [3.528, 8.503, 7.159], [2.106, 2.223, 2.571], [1.683, 1.031, 7.156], [8.027, 9.81, 7.729], [7.876, 6.935, 2.807], [6.62, 6.283, 7.426], [9.937, 6.44, 7.669], [5.88, 1.845, 1.941], [8.53, 1.108, 4.338]]}}, "run_times": ["a learned potential's quench at 7 K/ps in LAMMPS, 4 melts to a run, 4 runs (400 atoms): 3,274 to 4,232 s each on 4 vCPUs (AMD EPYC, Intel Xeon).", "a learned potential's quench of 6 small cells in LAMMPS (79 atoms): 232 s on 4 vCPUs (AMD EPYC).", "r²SCAN relaxation, 6 runs (79 to 84 atoms): 33 to 52 s each on 16 vCPUs (AMD EPYC, Intel Xeon).", "r²SCAN single point, 6 runs (79 to 84 atoms): 5 to 11 s each on 16 vCPUs (AMD EPYC, Intel Xeon).", "HSE06 single point, 6 runs (79 to 84 atoms): 12 to 24 s each on 16 vCPUs (AMD EPYC, Intel Xeon)."]}